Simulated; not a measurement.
{"material": "F-43m InAs(111)A on P6₃mc CdSe(0001)B", "family": "junctions of semiconductors and insulators", "design": {"substrate": "CdSe", "film": "InAs", "fit": 1}, "method": "One abrupt interface between two stoichiometric slabs in vacuum, at 0 K, with the film strained to the substrate. Indices are on the axes of each space group's standard setting. Each crystal was relaxed beforehand in r²SCAN+rVV10 in VASP. The learned potential PET-MAD ranked its faces and endings, and with D3 chose the arrangement, and but for magnetic metals and some other magnets set the film's thinning and inner displacements and each slab's far face, which DFT holds as they are. r²SCAN+rVV10 in our DFT code (PAW, 480 eV, dipole correction) relaxed up to 6 Å on each side of the interface, and the same atoms of each slab alone, for up to three pairs of endings. The values are those of the pair with the highest work of separation less the cost of its two cuts, which is the potential's less what the bare slabs gain in DFT. Band edges are those of the unstrained bulk crystals in HSE06, plus any spin–orbit shift from r²SCAN in VASP, lined up by the atoms' potentials in each slab's middle, and followed to the interface along any field there.", "check_against_measurements": {"summary": "The valence offsets were compared with published measurements on 103 pairs, whatever face was measured, and the conduction offsets on 40, many of them derived from measured gaps. They were 0.91 and 0.93 eV off (root mean square). Half of the valence offsets were within 0.38 eV, but 19 missed by over 1 eV, and the worst by 3.9 eV. Sorted afterwards, those with a face that is said to be made neutral by a partly filled plane, or with a warning of a field, did no better than predicting no change, and those with a gap of over 6 eV were about 1.2 eV off. The work and the dipole are unchecked. About a fifth of the library was added after this comparison: most of its magnets, ordered alloys and semimetals, every crystal of over 24 atoms, and those with Pr, Nd or a noble gas.", "properties": {"valence offset": {"bar": "missed, with a mean error in a change of 0.92 eV, against a bar of 0.35 and 1.76 for predicting no change", "least_change_taken_as_resolved": "0.95 eV"}, "conduction offset": {"bar": "missed, with a mean error in a change of 0.70 eV, against a bar of 0.35 and 1.42 for predicting no change", "least_change_taken_as_resolved": "0.95 eV"}}}, "warnings": ["Nothing tests how far the two crystals would react in time, or whether this interface could be grown. Other faces, endings or oxygen contents can give very different values."], "caution": "Some of these results are doubtful; see the notes after them.", "substrate": {"formula": "CdSe", "space_group": "P6_3mc", "lattice_lengths_A": [4.328, 4.328, 7.049], "face": "(0001)B", "cells_in_the_ending": 4, "outer_planes_before_relaxing": "Cd, Se₄ at 2.7 Å", "on_the_relaxed_bare_face": "each element's outermost atom lies at a depth of 0.0 Å for Cd and 0.8 Å for Se", "hse06_gap_eV": 1.46, "r2scan_rvv10_gap_without_spin_orbit_coupling_eV": 1.08, "spin_orbit_coupling_included": true, "bare_ionisation_energy_eV": 5.69, "bare_electron_affinity_eV": 4.23}, "film": {"formula": "InAs", "space_group": "F-43m", "lattice_lengths_A": [6.088, 6.088, 6.088], "face": "(111)A", "cells_in_the_ending": 4, "outer_planes_before_relaxing": "In₃, As₄ at 0.9 Å", "on_the_relaxed_bare_face": "each element's outermost atom lies at a depth of 0.0 Å for In and 0.1 Å for As", "note": "The lattice lengths are the unstrained crystal's, and the bare levels the strained film's.", "hse06_gap_eV": 0.29, "r2scan_rvv10_gap_without_spin_orbit_coupling_eV": 0.12, "spin_orbit_coupling_included": true, "bare_ionisation_energy_eV": 4.51, "bare_electron_affinity_eV": 4.22}, "fit": "4 cells of InAs(111)A on 4 of CdSe(0001)B, with [1-10] along [11-20], in 64.9 Å² and 112 atoms; the film is strained by +0.5% and +0.5% in the plane and −0.4% along its normal", "values": {"valence_offset_eV": 1.14, "conduction_offset_eV": -0.03, "work_of_separation_J_per_m2": 1.33, "shortest_distance_across_A": 2.59, "interface_dipole_eV": -0.04, "alignment": "between types I and II, as the two conduction edges are nearly level"}, "standard_errors": {}, "definitions": {"valence_offset_eV": "The film's valence edge less the substrate's.", "conduction_offset_eV": "The film's conduction edge less the substrate's.", "work_of_separation_J_per_m2": "The energy to part the interface into two relaxed slabs, with the film still strained.", "shortest_distance_across_A": "The shortest distance between an atom of the substrate and one of the film.", "interface_dipole_eV": "How far joining raises the film's levels against the substrate's, from where a common vacuum level puts them."}, "search": ["the learned potential PET-MAD, with D3's dispersion, relaxed 64 placings of 4 pairs of endings, and has a work of separation of 1.35 J/m² for this one", "CdSe(0001)B is made neutral by a partly filled outer plane, and ends, before relaxing and in 4 cells of its face, in Cd, Se₄ at 2.7 Å", "InAs(111)A is made neutral by a partly filled outer plane, and ends, before relaxing and in 4 cells of its face, in In₃, As₄ at 0.9 Å"], "other_endings": ["in the same DFT with CdSe ending in Se₃, Cd₄ at 0.9 Å and InAs ending in As, In₄ at 2.6 Å, which ranks 0.10 J/m² behind: valence offset +0.65 eV, conduction offset −0.51 eV, dipole −0.59 eV and work of separation 1.59 J/m², with a bare ionisation energy of 6.48 eV for CdSe, a bare ionisation energy of 5.23 eV for InAs and As–Cd nearest across (its joined cell's furthest atom, of Cd, moved 0.12 Å; less sure, for a field in a slab, charge in r²SCAN's own bands, states deep in a bare slab's gap and a rearranged bare slab)", "in the same DFT with InAs ending in As, In₄ at 2.6 Å, which ranks 0.76 J/m² behind: valence offset +0.17 eV, conduction offset −0.99 eV, dipole −0.29 eV and work of separation 0.64 J/m², with a bare ionisation energy of 5.23 eV for InAs and As–Se nearest across (its joined cell's furthest atom, of As, moved 2.19 Å; less sure, for a field in a slab, a rearranged joined cell and a rearranged bare slab)"], "bonding": "shortest distance across 2.59 Å (As–Cd, the film's atom first); contacts within 1.17 times their covalent radii and 0.7 Å of both atoms' shortest: As–Cd 4.6 per nm² at 2.59 Å, In–Se 4.6 per nm² at 2.69–2.70 Å", "structure": {"cell_A": [[8.657, 0.0, 0.0], [4.328, 7.497, 0.0], [0.0, 0.0, 60.48]], "symbols": "Cd Cd Cd Se Se Se Se Cd Cd Cd Cd Se Se Se Se Cd Cd Cd Cd Se Se Se Se Cd Cd Cd Cd Se Se Se Se Cd Cd Cd Cd Se Se Se Se Cd Cd Cd Cd Se Se Se Se Cd Cd Cd Cd Se Se Se Se Cd In As As As As In In In In As As As As In In In In As As As As In In In In As As As As In In In In As As As As In In In In As As As As In In In In As As As As In In In", "substrate_atoms": 56, "positions_from_the_learned_potential_A": [[8.49, 2.6, 6.73], [6.48, 6.07, 6.73], [4.49, 2.61, 6.72], [6.49, 1.0, 6.71], [8.88, 5.14, 6.72], [2.16, 1.26, 6.75], [4.09, 5.14, 6.72], [6.49, 1.2, 9.34], [8.7, 5.03, 9.35], [2.16, 1.25, 9.43], [4.28, 5.03, 9.35], [10.82, 6.25, 10.32], [8.64, 2.51, 10.26], [6.49, 6.23, 10.26], [4.35, 2.51, 10.26], [10.82, 6.25, 12.92], [8.66, 2.5, 12.92], [6.49, 6.25, 12.92], [4.33, 2.5, 12.92], [6.49, 1.25, 13.79], [8.66, 5.0, 13.79], [2.16, 1.25, 13.79], [4.33, 5.0, 13.79], [6.49, 1.25, 16.45], [8.66, 5.0, 16.45], [2.16, 1.25, 16.45], [4.33, 5.0, 16.45], [10.82, 6.25, 17.32], [8.66, 2.5, 17.32], [6.49, 6.25, 17.32], [4.33, 2.5, 17.32], [10.82, 6.25, 19.97], [8.66, 2.5, 19.97], [6.49, 6.25, 19.97], [4.33, 2.5, 19.97], [6.49, 1.25, 20.84], [8.66, 5.0, 20.84], [2.16, 1.25, 20.84], [4.33, 5.0, 20.84], [6.49, 1.25, 23.5], [8.66, 5.0, 23.5], [2.16, 1.25, 23.5], [4.33, 5.0, 23.5], [10.81, 6.25, 24.36], [8.66, 2.5, 24.38], [6.49, 6.25, 24.36], [4.33, 2.49, 24.36], [10.82, 6.24, 27.0], [8.64, 2.5, 27.02], [6.47, 6.24, 27.0], [4.31, 2.51, 27.0], [6.47, 1.24, 27.9], [8.64, 5.0, 27.9], [2.15, 1.24, 27.9], [4.32, 5.0, 27.83], [4.31, 4.99, 30.5], [6.46, 1.24, 53.77], [8.51, 0.05, 52.27], [4.42, 0.05, 52.27], [10.79, 3.73, 52.74], [6.46, 3.6, 52.27], [4.16, 4.91, 51.58], [8.75, 4.91, 51.59], [2.13, 1.38, 51.58], [6.47, 1.24, 50.92], [4.3, 4.99, 48.88], [8.62, 4.99, 48.88], [2.13, 1.24, 48.88], [6.46, 1.24, 48.43], [4.29, 2.49, 47.93], [8.62, 2.49, 47.93], [6.46, 6.24, 47.93], [10.79, 6.24, 47.93], [4.29, 2.49, 45.3], [8.62, 2.49, 45.3], [6.46, 6.24, 45.3], [10.79, 6.24, 45.3], [8.62, 7.49, 44.43], [12.95, 7.49, 44.43], [6.46, 3.74, 44.43], [10.79, 3.74, 44.43], [8.62, 7.49, 41.79], [12.95, 7.49, 41.79], [6.46, 3.74, 41.79], [10.79, 3.74, 41.79], [8.62, 4.99, 40.93], [4.29, 4.99, 40.93], [6.46, 1.24, 40.93], [2.13, 1.24, 40.93], [8.62, 4.99, 38.29], [4.29, 4.99, 38.29], [6.46, 1.24, 38.29], [2.13, 1.24, 38.29], [8.62, 2.49, 37.43], [4.29, 2.49, 37.43], [10.79, 6.24, 37.43], [6.46, 6.24, 37.43], [8.63, 2.49, 34.81], [4.3, 2.5, 34.79], [10.8, 6.24, 34.79], [6.46, 6.24, 34.79], [8.63, 0.0, 33.93], [8.63, 7.49, 33.95], [10.79, 3.74, 33.93], [6.47, 3.74, 33.93], [4.31, 7.45, 31.31], [8.64, 7.49, 31.3], [2.18, 3.76, 31.31], [6.45, 3.76, 31.31], [8.64, 4.95, 30.6], [2.11, 1.26, 30.6], [6.51, 1.27, 30.6]], "relaxed_positions_A": [[8.49, 2.6, 6.73], [6.48, 6.07, 6.73], [4.49, 2.61, 6.72], [6.49, 1.0, 6.71], [8.88, 5.14, 6.72], [2.16, 1.26, 6.75], [4.09, 5.14, 6.72], [6.49, 1.2, 9.34], [8.7, 5.03, 9.35], [2.16, 1.25, 9.43], [4.28, 5.03, 9.35], [10.82, 6.25, 10.32], [8.64, 2.51, 10.26], [6.49, 6.23, 10.26], [4.35, 2.51, 10.26], [10.82, 6.25, 12.92], [8.66, 2.5, 12.92], [6.49, 6.25, 12.92], [4.33, 2.5, 12.92], [6.49, 1.25, 13.79], [8.66, 5.0, 13.79], [2.16, 1.25, 13.79], [4.33, 5.0, 13.79], [6.49, 1.25, 16.45], [8.66, 5.0, 16.45], [2.16, 1.25, 16.45], [4.33, 5.0, 16.45], [10.82, 6.25, 17.32], [8.66, 2.5, 17.32], [6.49, 6.25, 17.32], [4.33, 2.5, 17.32], [10.82, 6.25, 19.97], [8.66, 2.5, 19.97], [6.49, 6.25, 19.97], [4.33, 2.5, 19.97], [6.49, 1.25, 20.84], [8.66, 5.0, 20.84], [2.16, 1.25, 20.84], [4.33, 5.0, 20.84], [6.49, 1.25, 23.5], [8.66, 5.0, 23.5], [2.16, 1.25, 23.5], [4.33, 5.0, 23.5], [10.81, 6.25, 24.36], [8.66, 2.5, 24.38], [6.49, 6.25, 24.36], [4.33, 2.49, 24.36], [10.82, 6.24, 27.0], [8.64, 2.5, 27.02], [6.47, 6.24, 27.0], [4.31, 2.51, 27.0], [6.47, 1.24, 27.9], [8.64, 5.0, 27.9], [2.15, 1.24, 27.9], [4.32, 5.0, 27.83], [4.31, 4.99, 30.5], [6.46, 1.24, 53.77], [8.51, 0.05, 52.27], [4.42, 0.05, 52.27], [10.79, 3.73, 52.74], [6.46, 3.6, 52.27], [4.16, 4.91, 51.58], [8.75, 4.91, 51.59], [2.13, 1.38, 51.58], [6.47, 1.24, 50.92], [4.3, 4.99, 48.88], [8.62, 4.99, 48.88], [2.13, 1.24, 48.88], [6.46, 1.24, 48.43], [4.29, 2.49, 47.93], [8.62, 2.49, 47.93], [6.46, 6.24, 47.93], [10.79, 6.24, 47.93], [4.29, 2.49, 45.3], [8.62, 2.49, 45.3], [6.46, 6.24, 45.3], [10.79, 6.24, 45.3], [8.62, 7.49, 44.43], [12.95, 7.49, 44.43], [6.46, 3.74, 44.43], [10.79, 3.74, 44.43], [8.62, 7.49, 41.79], [12.95, 7.49, 41.79], [6.46, 3.74, 41.79], [10.79, 3.74, 41.79], [8.62, 4.99, 40.93], [4.29, 4.99, 40.93], [6.46, 1.24, 40.93], [2.13, 1.24, 40.93], [8.62, 4.99, 38.29], [4.29, 4.99, 38.29], [6.46, 1.24, 38.29], [2.13, 1.24, 38.29], [8.62, 2.49, 37.43], [4.29, 2.49, 37.43], [10.79, 6.24, 37.43], [6.46, 6.24, 37.43], [8.63, 2.49, 34.81], [4.3, 2.5, 34.79], [10.8, 6.24, 34.79], [6.46, 6.24, 34.79], [8.63, 0.0, 33.93], [8.63, 7.49, 33.95], [10.79, 3.74, 33.93], [6.47, 3.74, 33.93], [4.31, 7.45, 31.31], [8.64, 7.49, 31.3], [2.18, 3.76, 31.31], [6.45, 3.76, 31.31], [8.64, 4.95, 30.6], [2.11, 1.26, 30.6], [6.51, 1.27, 30.6]], "largest_force_eV_per_A": 0.079}, "notes_on_the_results": {"known_limit": "No atom of CdSe moved so far in the joined cell, so that slab may have rearranged differently there, or not at all. Our DFT code often warns that a k-mesh, which is shifted off Γ, lacks the crystal's symmetry. For 107 bulk crystals with that warning, the HSE06 gaps were within 0.1 eV of VASP's. Its effect on the slabs is untested.", "warnings": ["The slab of CdSe carries a field, by which its levels are put 0.18 eV lower at the interface than in its middle. The values are less sure for that.", "CdSe's bare levels, and so the dipole, are those of its partly filled plane, and may be far from a real surface's. So may the line-up, where the crystals hardly bond.", "InAs's bare levels, and so the dipole, are those of its partly filled plane, and may be far from a real surface's. So may the line-up, where the crystals hardly bond.", "r²SCAN all but closes InAs's gap, so its edges are less sure.", "Alone, the slab of CdSe has rearranged, moving an atom of Cd by 4.3 Å, much as in the joined cell. Its bare levels are that slab's, and the work is measured against it."]}, "run_times": ["structure search with the learned potential PET-MAD and D3 (112 atoms): 248 s on 16 vCPUs (Intel Xeon).", "r²SCAN+rVV10 potentials and edges of a bulk crystal in our DFT code, 2 runs (2 to 4 atoms): 4 to 6 s each on 16 vCPUs (AMD EPYC).", "HSE06 band edges of a bulk crystal in our DFT code, 2 runs (2 to 4 atoms): 6 to 26 s each on 16 vCPUs (AMD EPYC, Intel Xeon).", "r²SCAN+rVV10 relaxation of a slab in our DFT code, 7 runs (56 to 112 atoms): 67 to 184 s each on 16 vCPUs (AMD EPYC, Intel Xeon).", "r²SCAN+rVV10 single point of a slab in our DFT code, 7 runs (56 to 112 atoms): 61 to 471 s each on 16 vCPUs (AMD EPYC)."]}